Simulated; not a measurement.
{"formula": "AgPt2S4", "space_group": "P2/m", "property": "elastic stiffness", "method": {"name": "r²SCAN, from the stresses under strains of about 1% with the atoms relaxed, at 0 K", "program": "dft", "known_error": "In our tests of r²SCAN on semiconductors and insulators without moments, the bulk modulus was typically 6% from the measured one (167 crystals), and the shear modulus 4%, mostly too high (57)."}, "notes": ["The constants are the independent ones, in Voigt's notation, with x along a and y in the plane of a and b.", "The first three moduli are a polycrystal's, as Hill's means of Reuss's and Voigt's bounds, and they give the sound speeds and the Debye temperature. The hydrostatic bulk modulus is a single crystal's, in the limit of zero pressure. The minimum conductivity is Cahill's estimate of what vibrations alone would carry in the same solid fully disordered, at high temperature, and isn't the crystal's.", "An elastically stable crystal can still have unstable vibrations.", "The values leave out spin–orbit coupling.", "The remaining notes are on the crystal's structure and ground state.", "r²SCAN puts Cu's and Ag's filled d levels too high, so such a compound's gap is typically 0.6 to 1.1 eV too narrow, and can close."], "values": {"bulk_modulus_GPa": 91.5, "shear_modulus_GPa": 32.2, "young_modulus_GPa": 86.4, "poisson_ratio": 0.34, "elastically_stable": true, "elastic_constants_GPa": {"C11": 148, "C12": 64.0, "C13": 66.4, "C22": 154, "C23": 62.9, "C33": 136, "C44": 28.9, "C55": 22.5, "C66": 34.5, "C15": -1.7, "C25": -2.3, "C35": 2.4, "C46": -7.3}, "density_g_per_cm3": 7.63, "hydrostatic_bulk_modulus_GPa": 91.4, "bulk_modulus_bounds_GPa": [91.4, 91.6], "shear_modulus_bounds_GPa": [30.9, 33.5], "universal_anisotropy_index": 0.42, "bulk_over_shear_modulus": 2.84, "young_moduli_along_x_y_z_GPa": [106, 115, 96.5], "linear_compressibilities_along_x_y_z_per_TPa": [3.46, 3.4, 4.08], "longitudinal_sound_speed_km_per_s": 4.2, "transverse_sound_speed_km_per_s": 2.05, "mean_sound_speed_km_per_s": 2.31, "debye_temperature_K": 255, "minimum_lattice_thermal_conductivity_W_per_m_K": 0.64}, "structure": {"cell": {"a": 6.291, "b": 7.149, "c": 6.822, "beta": 117.3}, "sites": [["Ag", "2m", 0.2184, 0, 0.4045], ["Pt", "1b", 0, 0.5, 0], ["Pt", "1h", 0.5, 0.5, 0.5], ["Pt", "2j", 0.5, 0.2549, 0], ["S", "2m", 0.2537, 0, 0.7862], ["S", "2n", 0.229, 0.5, 0.7966], ["S", "4o", 0.3003, 0.2805, 0.2249]], "relaxed_in": "r²SCAN", "starting_structure": "a guess, made by putting other elements into another crystal's structure, and relaxing or resizing it with learned potentials"}, "ground_state": {"method": "r²SCAN", "program": "dft", "energy_above_hull_meV_per_atom": 0, "magnetic_order": "none"}, "run_times": {"this_property": ["r²SCAN relaxation in a fixed cell for the elastic constants, 9 runs (14 atoms, 180 k-points): from 19 s (3 steps) to 35 s (4 steps) on 16 vCPUs (AMD EPYC), summing to 4.3 min."]}}